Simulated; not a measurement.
{"formula": "Ti5Rh6Pd", "space_group": "Immm", "property": "orbital make-up of the electronic states", "method": {"name": "r²SCAN, with Löwdin's projections of the states", "program": "our DFT code", "known_error": "In our tests on 61 crystals, our DFT code and VASP agreed within 0.05 eV on a centre and 1 point on a share nine times in ten, but another choice of orbitals often changes a share by 10 to 60% of itself, and typically moves a centre by 0.1 eV, or by 0.3 for an early metal's d and 0.7 for a metal's p."}, "notes": ["Our DFT code projects the states on free atoms' orbitals, made orthogonal by Löwdin's method, and our own script averages over energy, so counts and shares are approximate.", "A shell's centre is the mean energy of the middle 80% of its filled states, over all its element's atoms, and its marks are the means around their 10% and 90% points. Its count includes its share of the bonds, so a formally empty shell has one too.", "Energies are from the Fermi level, and states are counted down to −12 eV, or −17 for Ti 3d. A shell may have gaps between its marks, so its centre is a mean and needn't be a level. Weight in a distant band can pull a mark far out, and the centre too.", "Densities of states are of both spins, and are converged to about 5%, except beside narrow peaks and in dips. Those at the Fermi level are averaged over about 0.1 eV, so beside a steep edge they take in its tail.", "The rest of the states lies in shells that aren't named, such as most elements' outer s, or in no orbital, as between the atoms. Most metals' empty p shells aren't projected on, so their neighbours' counts and shares take in part of that weight."], "structure": {"cell": {"a": 4.188, "b": 6.752, "c": 12.403}, "sites": [["Ti", "2a", 0, 0, 0], ["Ti", "4i", 0, 0, 0.3581], ["Ti", "4j", 0.5, 0, 0.1813], ["Rh", "4h", 0, 0.2838, 0.5], ["Rh", "8l", 0, 0.2266, 0.1709], ["Pd", "2d", 0.5, 0, 0.5]], "relaxed_in": "r²SCAN", "starting_structure": "a guess, made by putting other elements into another crystal's structure, and relaxing or resizing it with learned potentials"}, "values": {"filled_shells": {"Ti 3d": {"electrons_per_atom": 2.7, "centre_eV": -2.86, "lower_mark_eV": -5.0, "upper_mark_eV": -0.5}, "Rh 4d": {"electrons_per_atom": 8.3, "centre_eV": -3.32, "lower_mark_eV": -5.0, "upper_mark_eV": -1.5}, "Pd 4d": {"electrons_per_atom": 9.2, "centre_eV": -3.55, "lower_mark_eV": -5.1, "upper_mark_eV": -1.5}}, "states_at_the_fermi_level_per_eV_per_atom": 0.65, "mean_states_per_eV_per_atom_in_ranges_from_the_fermi_level": {"−1.5 to 0 eV": 0.58, "−0.3 to 0 eV": 0.53, "0 to 0.3 eV": 0.72, "0 to 1.5 eV": 1.35}, "shares_at_the_fermi_level_percent": {"Ti 3d": 52, "Rh 4d": 29, "Pd 4d": 4, "the rest": 15}, "states_at_the_fermi_level_per_eV_per_atom_of_its_element": {"Ti 3d": 0.81, "Rh 4d": 0.38, "Pd 4d": 0.29}}, "ground_state": {"method": "r²SCAN", "program": "our DFT code", "energy_above_hull_meV_per_atom": 12, "magnetic_order": "none"}, "repeats": [{"of": "the analysis of the shells", "report": ["Our own script projected VASP's r²SCAN states of our DFT code's structure on free atoms' orbitals, made orthogonal by Löwdin's method, so counts and shares are approximate.", "Filled states per atom, of the shells that this analysis covers, with their centre, and in brackets their mean energies around the 10% and the 90% mark: Ti 3d, 2.7 electrons at −2.86 eV (−4.96 to −0.54); Rh 4d, 8.3 electrons at −3.32 eV (−4.95 to −1.52); Pd 4d, 9.2 electrons at −3.54 eV (−5.10 to −1.45).", "Energies are from the Fermi level, and states are counted down to −12 eV, or −17 for Ti 3d. A shell may have gaps between its marks, and a little weight in a distant band can pull either one far out."]}, {"of": "the analysis of the Fermi level", "report": ["Our own script projected VASP's r²SCAN states of our DFT code's structure on free atoms' orbitals, made orthogonal by Löwdin's method, so counts and shares are approximate.", "States at the Fermi level, per eV and per atom of each element: Ti 3d 0.805, Rh 4d 0.378 and Pd 4d 0.293. So the states there are 52% Ti 3d, 29% Rh 4d, 4% Pd 4d and 15% in other orbitals.", "All the states, of both spins, per eV and atom: 0.644 at the Fermi level. Below it they average 0.523 over 0.3 eV and 0.577 over 1.5 eV, and above it 0.717 and 1.354.", "Within 1.5 eV of the Fermi level, and averaged over about 0.1 eV, that density is highest (1.93) at +1.15 eV. It is lowest (0.36) at −0.40 eV."]}], "notes_on_the_results": {"notes": ["Within 1.5 eV of the Fermi level the density of states, per eV and atom and averaged over about 0.1 eV, is highest (1.93) at +1.15 eV. Within 1.5 eV of the Fermi level it is lowest (0.36) at −0.45 eV."]}, "run_times": {"this_property": ["Our DFT code, r²SCAN single point with density of states (12 atoms, 9×9×9 k-mesh, 17×17×17 k-mesh for the density of states): 45 s on 16 vCPUs (AMD EPYC)."]}}